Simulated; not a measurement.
{"series": "Pairs of a vacancy of O with a defect on a site of Al in α-Al2O3, at the charge 0", "what_changes": "the partner", "about": "These values are gathered from the members' own records, and the series may have further members that aren't given here. A pair of members is compared in the methods that have both. The methods disagree on it if two put it in opposite orders, each by more than any stated margin, and it's otherwise too close to tell if one is within that margin. Signs are counted likewise. A percentage is null where the mean size is within the margin. Agreement between methods doesn't show that they're right.", "quantities": [{"quantity": "the relaxation volume, in Å³", "methods_and_checks": ["Plane-wave PAW DFT, from supercells' stresses, with each method on its own lattice. Against measurements, and as a share of their mean size, HSE06 missed the volumes of 12 dopants in Si, Ge, GaAs and diamond by 20% on average, the pressure shifts of 16 levels in Si, Ge, GaAs and InP by 19%, and the traceless dipoles of 6 defects in Si and diamond by 26%, with every clear sign right. Most of those levels' shifts are largely the band's own. No other host was checked, and so no oxide or nitride."], "members": [{"member": "Ca on a site of Al", "HSE06": 8.9, "DD-r²SCAN": 8.7, "r²SCAN": 8.7}, {"member": "Ga on a site of Al", "HSE06": 1.3, "DD-r²SCAN": 1.1, "r²SCAN": 1.3}, {"member": "Ge on a site of Al", "HSE06": 5.4, "DD-r²SCAN": 5.3, "r²SCAN": 5.4}, {"member": "Hf on a site of Al", "HSE06": 7.6, "DD-r²SCAN": 7.6, "r²SCAN": 7.5}, {"member": "La on a site of Al", "HSE06": 14.3, "DD-r²SCAN": 14.3, "r²SCAN": 14.5}, {"member": "Mg on a site of Al", "HSE06": 3.5, "DD-r²SCAN": 3.3, "r²SCAN": 3.4}, {"member": "Y on a site of Al", "HSE06": 9.4, "DD-r²SCAN": 9.3, "r²SCAN": 9.5}, {"member": "Zn on a site of Al", "HSE06": 3.4, "DD-r²SCAN": 3.2, "r²SCAN": 3.1}, {"member": "a vacancy of Al", "HSE06": 4.1, "DD-r²SCAN": 3.8, "HSEsol": 3.7}], "agreement": {"margin": 0.7, "all methods": {"on_each_member's_sign": {"agree": 9, "disagree": 0}, "on_each_pair's_order": {"agree": 32, "disagree": 0, "too_close_to_tell": 4}}, "DD-r²SCAN against HSE06": {"on_each_member's_sign": {"agree": 9, "disagree": 0}, "on_each_pair's_order": {"agree": 32, "disagree": 0, "too_close_to_tell": 4}, "mean_difference": -0.144, "mean_absolute_difference_as_percent_of_the_mean_size": 2.2, "mean_absolute_difference_in_changes_between_members_as_percent_of_their_mean_size": 2.5}, "r²SCAN against HSE06": {"on_each_member's_sign": {"agree": 8, "disagree": 0}, "on_each_pair's_order": {"agree": 26, "disagree": 0, "too_close_to_tell": 2}, "mean_difference": -0.05, "mean_absolute_difference_as_percent_of_the_mean_size": 1.9, "mean_absolute_difference_in_changes_between_members_as_percent_of_their_mean_size": 3.9}}}]}